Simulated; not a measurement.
{"formula": "La4Ni2Sn5", "space_group": "C2/m", "property": "orbital make-up of the electronic states", "method": {"name": "r²SCAN, with Löwdin's projections of the states", "program": "our DFT code", "known_error": "In our tests on 61 crystals, our DFT code and VASP agreed within 0.05 eV on a centre and 1 point on a share nine times in ten, but another choice of orbitals often changes a share by 10 to 60% of itself, and typically moves a centre by 0.1 eV, or by 0.3 for an early metal's d and 0.7 for a metal's p."}, "notes": ["Our DFT code projects the states on free atoms' orbitals, made orthogonal by Löwdin's method, and our own script averages over energy, so counts and shares are approximate.", "A shell's centre is the mean energy of the middle 80% of its filled states, over all its element's atoms, and its marks are the means around their 10% and 90% points. Its count includes its share of the bonds, so a formally empty shell has one too.", "Energies are from the Fermi level, and states are counted down to −12 eV, or −17 for La 5d, Sn 5s and Sn 5p. A shell may have gaps between its marks, so its centre is a mean and needn't be a level. Weight in a distant band can pull a mark far out, and the centre too.", "Densities of states are of both spins, and are converged to about 5%, except beside narrow peaks and in dips. Those at the Fermi level are averaged over about 0.1 eV, so beside a steep edge they take in its tail.", "The rest of the states lies in shells that aren't named, such as most elements' outer s, or in no orbital, as between the atoms. Most metals' empty p shells aren't projected on, so their neighbours' counts and shares take in part of that weight.", "The d shell of La is wide enough to take in part of the neighbours' states, so its weight in the filled states and at the Fermi level can be too high.", "The f shell of La is empty in the free atom, so its count is mixed in from other states, and its weight in the filled states and at the Fermi level depends much on the projection.", "These states are calculated without spin–orbit coupling, which would split Sn 5p."], "structure": {"cell": {"a": 14.509, "b": 4.628, "c": 11.142, "beta": 129.49}, "sites": [["La", "4i", 0.0615, 0, 0.7216], ["La", "4i", 0.3352, 0, 0.7185], ["Ni", "4i", 0.2276, 0, 0.1338], ["Sn", "2a", 0, 0, 0], ["Sn", "4i", 0.3469, 0, 0.0226], ["Sn", "4i", 0.3723, 0, 0.4398]], "relaxed_in": "r²SCAN", "starting_structure": "a guess, made by putting other elements into another crystal's structure, and relaxing or resizing it with learned potentials"}, "values": {"filled_shells": {"La 5d": {"electrons_per_atom": 2.2, "centre_eV": -1.99, "lower_mark_eV": -6.5, "upper_mark_eV": -0.3}, "La 4f": {"electrons_per_atom": 0.1, "centre_eV": -1.4, "lower_mark_eV": -4.2, "upper_mark_eV": -0.2}, "Ni 3d": {"electrons_per_atom": 8.9, "centre_eV": -1.63, "lower_mark_eV": -2.6, "upper_mark_eV": -0.7}, "Sn 5s": {"electrons_per_atom": 1.4, "centre_eV": -7.31, "lower_mark_eV": -8.8, "upper_mark_eV": -4.3}, "Sn 5p": {"electrons_per_atom": 2.8, "centre_eV": -2.21, "lower_mark_eV": -4.9, "upper_mark_eV": -0.7}}, "states_at_the_fermi_level_per_eV_per_atom": 0.53, "mean_states_per_eV_per_atom_in_ranges_from_the_fermi_level": {"−1.5 to 0 eV": 1.05, "−0.3 to 0 eV": 0.58, "0 to 0.3 eV": 0.39, "0 to 1.5 eV": 0.56}, "shares_at_the_fermi_level_percent": {"La 5d": 43, "Sn 5p": 25, "Ni 3d": 20, "La 4f": 5, "Sn 5s": 2, "the rest": 5}, "states_at_the_fermi_level_per_eV_per_atom_of_its_element": {"La 5d": 0.63, "La 4f": 0.069, "Ni 3d": 0.58, "Sn 5s": 0.028, "Sn 5p": 0.3}}, "ground_state": {"method": "r²SCAN", "program": "our DFT code", "energy_above_hull_meV_per_atom": 0, "magnetic_order": "none"}, "notes_on_the_results": {"notes": ["Within 1.5 eV of the Fermi level the density of states, per eV and atom and averaged over about 0.1 eV, is highest (1.55) at −1.40 eV. It stays above half of that from −2.58 to −0.48 eV, which reaches beyond those 1.5 eV. Within 1.5 eV of the Fermi level it is lowest (0.28) at +0.30 eV."]}, "run_times": {"this_property": ["Our DFT code, r²SCAN single point with density of states (11 atoms, 8×8×8 k-mesh, 15×15×15 k-mesh for the density of states): 2.5 min on 16 vCPUs (AMD EPYC)."]}}